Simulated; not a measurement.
{"formula": "HfP2Se6", "space_group": "Fdd2", "property": "orbital make-up of the electronic states", "method": {"name": "r²SCAN+rVV10, with Löwdin's projections of the states", "program": "our DFT code", "known_error": "In our tests on 61 crystals, our DFT code and VASP agreed within 0.05 eV on a centre and 1 point on a share nine times in ten, but another choice of orbitals often changes a share by 10 to 60% of itself, and typically moves a centre by 0.1 eV, or by 0.3 for an early metal's d and 0.7 for a metal's p."}, "notes": ["Our DFT code projects the states on free atoms' orbitals, made orthogonal by Löwdin's method, and our own script averages over energy, so counts and shares are approximate.", "A shell's centre is the mean energy of the middle 80% of its filled states, over all its element's atoms, and its marks are the means around their 10% and 90% points. Its count includes its share of the bonds, so a formally empty shell has one too.", "Energies are from the valence-band top, and states are counted down to −17 eV. A shell may have gaps between its marks, so its centre is a mean and needn't be a level. Weight in a distant band can pull a mark far out, and the centre too.", "The shares of the highest filled and the lowest empty state are means over any states that are degenerate with them. Those within 0.3 eV can differ, since a flatter band nearby can outweigh that state.", "The rest of the states lies in shells that aren't named, such as most elements' outer s, or in no orbital, as between the atoms. Most metals' empty p shells aren't projected on, so their neighbours' counts and shares take in part of that weight.", "These states are calculated without spin–orbit coupling, which would split Hf 5d and Se 4p.", "The remaining notes are on the crystal's structure and ground state.", "The gap in r²SCAN+rVV10 is typically 20 to 30% too narrow, by our tests."], "values": {"filled_shells": {"Hf 5d": {"electrons_per_atom": 2.6, "centre_eV": null, "lower_mark_eV": null, "upper_mark_eV": -0.9}, "P 3p": {"electrons_per_atom": 3.0, "centre_eV": null, "lower_mark_eV": null, "upper_mark_eV": -2.8}, "Se 4p": {"electrons_per_atom": 4.4, "centre_eV": -2.1, "lower_mark_eV": -5.3, "upper_mark_eV": -0.4}}, "shares_within_0.3_eV_of_the_valence_band_top_percent": {"Se 4p": 93, "Hf 5d": 2, "P 3p": 2, "the rest": 3}, "shares_within_0.3_eV_of_the_conduction_band_bottom_percent": {"Hf 5d": 45, "Se 4p": 31, "P 3p": 7, "the rest": 17}, "shares_of_the_highest_filled_state_percent": {"Se 4p": 94, "P 3p": 2, "Hf 5d": 1, "the rest": 3}, "shares_of_the_lowest_empty_state_percent": {"Hf 5d": 46, "Se 4p": 33, "P 3p": 7, "the rest": 14}}, "structure": {"cell": {"a": 7.989, "b": 11.564, "c": 22.62}, "sites": [["Hf", "8a", 0, 0, 0], ["P", "16b", 0.1089, 0.0601, 0.1619], ["Se", "16b", 0.0023, 0.2337, 0.1708], ["Se", "16b", 0.0117, 0.23, 0.989], ["Se", "16b", 0.0061, 0.2707, 0.3298]], "relaxed_in": "r²SCAN+rVV10", "starting_structure": "a guess, made by putting other elements into another crystal's structure, and relaxing or resizing it with learned potentials"}, "ground_state": {"method": "r²SCAN+rVV10", "program": "our DFT code", "energy_above_hull_meV_per_atom": 0, "magnetic_order": "none"}, "notes_on_the_results": {"notes": ["Part of Hf 5d lies far down, among the s bands, which pull its lower mark down to −10.6 eV, and can pull its centre too, which comes out at −2.96 eV, so neither is given as a value.", "Part of P 3p lies far down, among the s bands, which pull its lower mark down to −12.9 eV, and can pull its centre too, which comes out at −6.41 eV, so neither is given as a value."]}, "run_times": {"this_property": ["Our DFT code, r²SCAN+rVV10 single point with density of states (18 atoms, 4×4×4 k-mesh, 9×9×9 k-mesh for the density of states): 2.5 min on 16 vCPUs (AMD EPYC)."]}}